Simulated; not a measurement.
{"material": "Fm-3m LaMg₃(110) on Fm-3m CaF₂(110)", "family": "metals on semiconductors and insulators", "design": {"substrate": "CaF2", "film": "LaMg3", "fit": 1}, "method": "One abrupt interface between two stoichiometric slabs in vacuum, at 0 K, with the film strained to the substrate. Indices are on the axes of each space group's standard setting. Each crystal was relaxed beforehand in r²SCAN+rVV10 in VASP. The learned potential PET-MAD ranked its faces and endings, and with D3 chose the arrangement, and but for magnetic metals and some other magnets set the film's thinning and inner displacements and each slab's far face, which DFT holds as they are. r²SCAN+rVV10 in our DFT code (PAW, 480 eV, dipole correction) relaxed up to 6 Å on each side of the interface, and the same atoms of each slab alone, for up to three pairs of endings. The values are those of the pair with the highest work of separation less the cost of its two cuts, which is the potential's less what the bare slabs gain in DFT. Band edges are those of the unstrained bulk crystals in HSE06, plus any spin–orbit shift from r²SCAN in VASP, lined up by the atoms' potentials in each slab's middle, and followed to the interface along any field there.", "check_against_measurements": {"summary": "The barriers were compared with published measurements on 249 pairs, whatever face was measured and with a pair's two barriers related by its measured gap, and were 0.45 eV off for electrons and 0.53 for holes (root mean square), with the largest misses on wide gaps. Their differences between two substrates under one metal beat predicting none, though for electrons only narrowly without the gaps of over 5 eV, but those between two metals on one substrate didn't: they were 0.44 eV off against 0.38, though 70% of those measured at 0.2 eV or more had the right sign. The works were compared with those of 62 pairs, mostly from liquid drops on ceramics or glass and then raised by 28% (the median by which the solid metals' calculated surface energies exceed their liquids' measured surface tensions), and were 0.76 J/m² too high on average, most of all on nitrides, SiC and diamond, and their differences were worse than predicting none (1.04 against 0.54 J/m²). The dipole is unchecked. Where two metals' barriers were calculated to differ by 0.65 eV or more, the measured difference was typically a third of that, so a ranking of metals is the calculation's, and may not hold in real contacts. The 25 electron barriers that were calculated at 0.6 eV or less, with 1.5 eV or more for holes, were 0.5 eV too low on average. About a fifth of the library was added after this comparison: most of its magnets, ordered alloys and semimetals, every crystal of over 24 atoms, and those with Pr, Nd or a noble gas. Eleven electron barriers with those metals, seven of them Cr's, were then 0.77 eV off, or 0.43 without Cr on BN, which was 2.2 eV too low. Three more were stopped unfinished.", "properties": {"electron barrier": {"bar": "missed, with an error in a change of substrate of 0.63 eV, against a bar of 0.40 and 1.31 for predicting no change", "least_change_taken_as_resolved": "0.65 eV"}, "hole barrier": {"bar": "missed, with an error in a change of substrate of 0.80 eV, against a bar of 0.40 and 1.71 for predicting no change", "least_change_taken_as_resolved": "0.8 eV"}}, "failed": {"a barrier's change between two metals on one substrate": "an error of 0.44 eV, against a bar of 0.40 and 0.38 for predicting no change", "work of separation": "an error in a change of 1.04 J/m², against a bar of 0.45 and 0.54 for predicting no change"}}, "known_limit": "Against measurements of liquid metals on crystals with a gap, this method's works of separation did worse than predicting no change. They are those of ideal, clean faces, and can be many times the measured ones, above all on diamond, SiC and nitrides. Our DFT code often warns that a k-mesh, which is shifted off Γ, lacks the crystal's symmetry. For 107 bulk crystals with that warning, the HSE06 gaps were within 0.1 eV of VASP's. Its effect on the slabs is untested.", "warnings": ["Nothing tests how far the two crystals would react in time, or whether this interface could be grown. Other faces, endings or oxygen contents can give very different values."], "substrate": {"formula": "CaF2", "space_group": "Fm-3m", "lattice_lengths_A": [5.427, 5.427, 5.427], "face": "(110)", "cells_in_the_ending": 1, "outer_planes_before_relaxing": "CaF₂, CaF₂ at 1.9 Å", "on_the_relaxed_bare_face": "each element's outermost atom lies at a depth of 0.0 Å for F and 0.2 Å for Ca", "hse06_gap_eV": 9.49, "r2scan_rvv10_gap_without_spin_orbit_coupling_eV": 7.94, "spin_orbit_coupling_included": false, "bare_ionisation_energy_eV": 8.77, "bare_electron_affinity_eV": -0.72}, "film": {"formula": "LaMg3", "space_group": "Fm-3m", "lattice_lengths_A": [7.47, 7.47, 7.47], "face": "(110)", "cells_in_the_ending": 1, "outer_planes_before_relaxing": "LaMg₃, LaMg₃ at 2.6 Å", "on_the_relaxed_bare_face": "each element's outermost atom lies at a depth of 0.0 Å for Mg and 0.2 Å for La", "note": "The lattice lengths are the unstrained crystal's, and the bare levels the strained film's.", "bare_work_function_eV": 3.55}, "fit": "1 cell of LaMg₃(110) on 2 of CaF₂(110), with [1-10] along [001], in 41.6 Å² and 80 atoms; the film is strained by +2.8% and +2.8% in the plane and −1.6% along its normal", "values": {"electron_barrier_eV": 2.47, "hole_barrier_eV": 7.02, "work_of_separation_J_per_m2": 0.69, "shortest_distance_across_A": 2.49, "interface_dipole_eV": 1.8}, "standard_errors": {}, "definitions": {"electron_barrier_eV": "The substrate's conduction edge less the Fermi level.", "hole_barrier_eV": "The Fermi level less the substrate's valence edge.", "work_of_separation_J_per_m2": "The energy to part the interface into two relaxed slabs, with the film still strained.", "shortest_distance_across_A": "The shortest distance between an atom of the substrate and one of the film.", "interface_dipole_eV": "How far joining raises the film's levels against the substrate's, from where a common vacuum level puts them."}, "search": ["the learned potential PET-MAD, with D3's dispersion, relaxed 32 placings, and has a work of separation of 0.94 J/m² for this one", "CaF₂ ends, before relaxing and in one cell of its face, in CaF₂, CaF₂ at 1.9 Å", "LaMg₃ ends, before relaxing and in one cell of its face, in LaMg₃, LaMg₃ at 2.6 Å"], "other_endings": [], "bonding": "shortest distance across 2.49 Å (La–F, the film's atom first); contacts within 1.17 times their covalent radii and 0.7 Å of both atoms' shortest: La–F 4.8 per nm² at 2.49 Å, Mg–Ca 4.8 per nm² at 3.44 Å", "structure": {"cell_A": [[0.0, 5.427, 0.0], [-7.675, 0.0, 0.0], [0.0, 0.0, 44.8]], "symbols": "Ca F F Ca F F Ca F F Ca F F Ca F F Ca F F Ca F F Ca F F Ca F F Ca F F Ca F F Ca F F Ca F F Ca F F Ca F F Ca F F Ca F F Ca F F Ca F F Ca F F La Mg Mg Mg La Mg Mg Mg La Mg Mg Mg La Mg Mg Mg La Mg Mg Mg", "substrate_atoms": 60, "positions_from_the_learned_potential_A": [[-1.92, 2.71, 7.17], [-3.83, 4.0, 6.99], [-3.83, 1.43, 6.98], [-3.84, 5.43, 8.84], [-1.92, 1.35, 8.95], [-1.92, 4.08, 8.95], [-1.92, 2.71, 10.86], [-3.84, 4.07, 10.83], [-3.84, 1.35, 10.83], [-3.84, 0.0, 12.76], [-1.92, 1.36, 12.76], [-1.92, 4.07, 12.76], [-1.92, 2.71, 14.68], [-3.84, 4.07, 14.68], [-3.84, 1.36, 14.68], [-3.84, 0.0, 16.6], [-1.92, 1.36, 16.6], [-1.92, 4.07, 16.6], [-1.92, 2.71, 18.51], [-3.84, 4.07, 18.51], [-3.84, 1.36, 18.51], [-3.84, 0.0, 20.38], [-1.92, 1.36, 20.46], [-1.92, 4.08, 20.46], [-1.92, 2.72, 22.3], [-3.79, 4.07, 22.4], [-3.79, 1.36, 22.4], [-3.92, 0.0, 24.19], [-1.92, 1.38, 24.47], [-1.91, 4.05, 24.47], [-5.75, 2.71, 7.17], [-7.67, 4.0, 6.99], [-7.67, 1.43, 6.98], [-7.67, 5.43, 8.84], [-5.75, 1.35, 8.95], [-5.75, 4.08, 8.95], [-5.76, 2.71, 10.86], [-7.67, 4.07, 10.83], [-7.67, 1.35, 10.83], [0.0, 0.0, 12.76], [-5.76, 1.36, 12.76], [-5.76, 4.07, 12.76], [-5.76, 2.71, 14.68], [0.0, 4.07, 14.68], [-7.67, 1.36, 14.68], [-7.67, 0.0, 16.6], [-5.76, 1.36, 16.6], [-5.76, 4.07, 16.6], [-5.76, 2.71, 18.51], [-7.67, 4.07, 18.51], [0.0, 1.36, 18.51], [-7.67, 0.0, 20.38], [-5.76, 1.36, 20.5], [-5.76, 4.07, 20.5], [-5.76, 2.71, 22.4], [-0.04, 4.07, 22.4], [-0.04, 1.36, 22.4], [-7.59, 0.0, 24.19], [-5.75, 1.33, 24.29], [-5.75, 4.1, 24.29], [-1.93, 2.71, 37.62], [-5.76, 2.71, 37.51], [-7.65, 5.43, 37.81], [-3.87, 5.43, 37.82], [-5.76, 0.0, 35.19], [-1.92, 5.42, 35.16], [-3.88, 2.71, 35.08], [-7.64, 2.72, 35.08], [-1.92, 2.71, 32.56], [-5.76, 2.71, 32.56], [-0.05, 0.0, 32.56], [-3.79, 0.0, 32.56], [-5.76, 0.0, 30.06], [-1.92, 5.42, 30.15], [-3.64, 2.71, 29.69], [-0.2, 2.71, 29.69], [-1.92, 2.71, 26.47], [-5.77, 2.71, 27.47], [-0.18, 5.43, 27.65], [-3.67, 5.42, 27.65]], "relaxed_positions_A": [[-1.92, 2.71, 7.17], [-3.83, 4.0, 6.99], [-3.83, 1.43, 6.98], [-3.84, 5.43, 8.84], [-1.92, 1.35, 8.95], [-1.92, 4.08, 8.95], [-1.92, 2.71, 10.86], [-3.84, 4.07, 10.83], [-3.84, 1.35, 10.83], [-3.84, 0.0, 12.76], [-1.92, 1.36, 12.76], [-1.92, 4.07, 12.76], [-1.92, 2.71, 14.68], [-3.84, 4.07, 14.68], [-3.84, 1.36, 14.68], [-3.84, 0.0, 16.6], [-1.92, 1.36, 16.6], [-1.92, 4.07, 16.6], [-1.92, 2.71, 18.51], [-3.84, 4.07, 18.51], [-3.84, 1.36, 18.51], [-3.84, -0.0, 20.42], [-1.92, 1.36, 20.42], [-1.92, 4.07, 20.42], [-1.92, 2.71, 22.34], [-3.79, 4.07, 22.34], [-3.79, 1.36, 22.34], [-3.92, -0.0, 24.2], [-1.92, 1.4, 24.36], [-1.92, 4.03, 24.36], [-5.75, 2.71, 7.17], [-7.67, 4.0, 6.99], [-7.67, 1.43, 6.98], [-7.67, 5.43, 8.84], [-5.75, 1.35, 8.95], [-5.75, 4.08, 8.95], [-5.76, 2.71, 10.86], [-7.67, 4.07, 10.83], [-7.67, 1.35, 10.83], [0.0, 0.0, 12.76], [-5.76, 1.36, 12.76], [-5.76, 4.07, 12.76], [-5.76, 2.71, 14.68], [0.0, 4.07, 14.68], [-7.67, 1.36, 14.68], [-7.67, 0.0, 16.6], [-5.76, 1.36, 16.6], [-5.76, 4.07, 16.6], [-5.76, 2.71, 18.51], [-7.67, 4.07, 18.51], [0.0, 1.36, 18.51], [-7.67, -0.0, 20.42], [-5.76, 1.36, 20.44], [-5.76, 4.07, 20.44], [-5.76, 2.71, 22.39], [-0.04, 4.07, 22.34], [-0.04, 1.36, 22.34], [-7.6, -0.0, 24.2], [-5.76, 1.31, 24.17], [-5.76, 4.12, 24.17], [-1.93, 2.71, 37.71], [-5.76, 2.71, 37.6], [-7.65, 5.42, 37.9], [-3.87, 5.42, 37.9], [-5.76, 0.0, 35.27], [-1.92, 5.42, 35.25], [-3.88, 2.71, 35.17], [-7.64, 2.71, 35.17], [-1.92, 2.71, 32.65], [-5.76, 2.71, 32.65], [-0.05, -0.0, 32.65], [-3.79, -0.0, 32.65], [-5.76, -0.0, 30.12], [-1.92, 5.42, 30.14], [-3.66, 2.71, 29.76], [-0.18, 2.71, 29.76], [-1.92, 2.71, 26.47], [-5.76, 2.71, 27.49], [-0.18, 5.43, 27.63], [-3.66, 5.43, 27.63]], "largest_force_eV_per_A": 0.01}, "run_times": ["structure search with the learned potential PET-MAD and D3 (80 atoms): 235 s on 16 vCPUs (AMD EPYC).", "r²SCAN+rVV10 potentials and edges of a bulk crystal in our DFT code (3 atoms): 9 s on 16 vCPUs (Intel Xeon).", "HSE06 band edges of a bulk crystal in our DFT code (3 atoms): 5 s on 16 vCPUs (Intel Xeon).", "r²SCAN+rVV10 relaxation of a slab in our DFT code (80 atoms): 1,782 s on 16 vCPUs (Intel Xeon).", "r²SCAN+rVV10 single point of a slab in our DFT code, 3 runs (20 to 80 atoms): 34 to 122 s each on 16 vCPUs (AMD EPYC, Intel Xeon).", "r²SCAN+rVV10 relaxation of a slab in our DFT code, 2 runs (20 to 60 atoms): 30 to 43 s each on 16 vCPUs (AMD EPYC)."]}